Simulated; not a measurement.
{"formula": "La3MnInS7", "space_group": "P6_3", "property": "Bader charges", "method": {"name": "r²SCAN, with Bader's analysis of the density", "program": "our DFT code", "known_error": "In our tests on over 100 crystals, our DFT code's and VASP's mean charges of an element differed by 0.01 e in the median, and by about 0.3 e at most, in perchlorates, where our DFT code's match a calculation with all the electrons."}, "notes": ["Sites are numbered by element in the order of the structure's list, and are given only where an element's atoms differ by 0.05 e or more.", "A Bader charge is not an oxidation state: in a salt it's usually smaller, and in an alloy it also counts how the atoms share the space.", "Our own script averages the atoms' charges, and gives any maximum of the density on a bond between two like atoms of a non-metal or metalloid to those atoms.", "The remaining notes are on the crystal's structure and ground state.", "r²SCAN can choose the wrong magnetic order, or give one to a crystal that really has none."], "caution": "The crystal's structure or ground state is in some doubt; see the notes after the results.", "structure": {"cell": {"a": 10.237, "c": 6.33}, "sites": [["La", "6c", 0.1473, 0.375, 0], ["Mn", "2a", 0, 0, 0.3006], ["In", "2b", "1/3", "2/3", 0.4268], ["S", "2b", "1/3", "2/3", 0.8064], ["S", "6c", 0.0846, 0.5711, 0.2591], ["S", "6c", 0.095, 0.2321, 0.5672]], "relaxed_in": "r²SCAN", "starting_structure": "a guess, made by putting other elements into another crystal's structure, and relaxing or resizing it with learned potentials"}, "values": {"mean_charges_e": {"La": 1.96, "Mn": 1.22, "In": 1.33, "S": -1.2}, "charges_of_unlike_sites_e": {"S1": -1.15, "S2": -1.14, "S3": -1.29}, "mean_basin_volumes_Å3": {"La": 21.0, "Mn": 11.2, "In": 17.3, "S": 27.9}}, "ground_state": {"method": "r²SCAN", "program": "our DFT code", "energy_above_hull_meV_per_atom": 0, "magnetic_order": "antiferromagnetic"}, "notes_on_the_results": {"notes": ["The remaining notes are on the crystal's structure and ground state.", "Without a U, the gap in r²SCAN of a compound with moments on an open d shell can be several times too narrow."]}, "run_times": {"this_property": ["Our DFT code, r²SCAN single point with Bader charges (24 atoms, 96 k-points, spin-polarised): 73 s on 16 vCPUs (AMD EPYC)."]}}